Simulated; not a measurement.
{"material": "P-6m2 WC(10-10) on P-4m2 InGaAs₂(112) [zincblende (110)]", "family": "metals on semiconductors and insulators", "design": {"substrate": "InGaAs2", "film": "WC", "fit": 1}, "method": "One abrupt interface between two stoichiometric slabs in vacuum, at 0 K, with the film strained to the substrate. Indices are on the axes of each space group's standard setting. Each crystal was relaxed beforehand in r²SCAN+rVV10 in VASP. The learned potential PET-MAD ranked its faces and endings, and with D3 chose the arrangement, and but for magnetic metals and some other magnets set the film's thinning and inner displacements and each slab's far face, which DFT holds as they are. r²SCAN+rVV10 in our DFT code (PAW, 480 eV, dipole correction) relaxed up to 6 Å on each side of the interface, and the same atoms of each slab alone, for up to three pairs of endings. The values are those of the pair with the highest work of separation less the cost of its two cuts, which is the potential's less what the bare slabs gain in DFT. Band edges are those of the unstrained bulk crystals in HSE06, plus any spin–orbit shift from r²SCAN in VASP, lined up by the atoms' potentials in each slab's middle, and followed to the interface along any field there.", "check_against_measurements": {"summary": "The barriers were compared with published measurements on 249 pairs, whatever face was measured and with a pair's two barriers related by its measured gap, and were 0.45 eV off for electrons and 0.53 for holes (root mean square), with the largest misses on wide gaps. Their differences between two substrates under one metal beat predicting none, though for electrons only narrowly without the gaps of over 5 eV, but those between two metals on one substrate didn't: they were 0.44 eV off against 0.38, though 70% of those measured at 0.2 eV or more had the right sign. The works were compared with those of 62 pairs, mostly from liquid drops on ceramics or glass and then raised by 28% (the median by which the solid metals' calculated surface energies exceed their liquids' measured surface tensions), and were 0.76 J/m² too high on average, most of all on nitrides, SiC and diamond, and their differences were worse than predicting none (1.04 against 0.54 J/m²). The dipole is unchecked. Where two metals' barriers were calculated to differ by 0.65 eV or more, the measured difference was typically a third of that, so a ranking of metals is the calculation's, and may not hold in real contacts. The 25 electron barriers that were calculated at 0.6 eV or less, with 1.5 eV or more for holes, were 0.5 eV too low on average. About a fifth of the library was added after this comparison: most of its magnets, ordered alloys and semimetals, every crystal of over 24 atoms, and those with Pr, Nd or a noble gas. Eleven electron barriers with those metals, seven of them Cr's, were then 0.77 eV off, or 0.43 without Cr on BN, which was 2.2 eV too low. Three more were stopped unfinished.", "properties": {"electron barrier": {"bar": "missed, with an error in a change of substrate of 0.63 eV, against a bar of 0.40 and 1.31 for predicting no change", "least_change_taken_as_resolved": "0.65 eV"}, "hole barrier": {"bar": "missed, with an error in a change of substrate of 0.80 eV, against a bar of 0.40 and 1.71 for predicting no change", "least_change_taken_as_resolved": "0.8 eV"}}, "failed": {"a barrier's change between two metals on one substrate": "an error of 0.44 eV, against a bar of 0.40 and 0.38 for predicting no change", "work of separation": "an error in a change of 1.04 J/m², against a bar of 0.45 and 0.54 for predicting no change"}}, "known_limit": "Against measurements of liquid metals on crystals with a gap, this method's works of separation did worse than predicting no change. They are those of ideal, clean faces, and can be many times the measured ones, above all on diamond, SiC and nitrides.", "warnings": ["InGaAs₂ is a small ordered cell, which stands for a crystal whose mixed atoms are usually disordered. Its gap and band edges may differ from a random one's by a few tenths of an eV.", "Nothing tests how far the two crystals would react in time, or whether this interface could be grown. Other faces, endings or oxygen contents can give very different values."], "caution": "Some of these results are doubtful; see the notes after them.", "substrate": {"formula": "InGaAs2", "space_group": "P-4m2", "lattice_lengths_A": [4.129, 4.129, 5.929], "face": "(112)", "cells_in_the_ending": 1, "outer_planes_before_relaxing": "InGaAs₂, InGaAs₂ at 2.2 Å", "on_the_relaxed_bare_face": "each element's outermost atom lies at a depth of 0.0 Å for As, 0.7 Å for In and 0.8 Å for Ga", "hse06_gap_eV": 0.56, "r2scan_rvv10_gap_without_spin_orbit_coupling_eV": 0.33, "spin_orbit_coupling_included": true, "bare_ionisation_energy_eV": 5.05, "bare_electron_affinity_eV": 4.49}, "film": {"formula": "WC", "space_group": "P-6m2", "lattice_lengths_A": [2.905, 2.905, 2.833], "face": "(10-10)", "cells_in_the_ending": 1, "outer_planes_before_relaxing": "C, W at 0.8 Å, C at 2.5 Å", "on_the_relaxed_bare_face": "each element's outermost atom lies at a depth of 0.0 Å for C and 0.6 Å for W", "note": "The lattice lengths are the unstrained crystal's, and the bare levels the strained film's.", "bare_work_function_eV": 5.54}, "fit": "6 cells of WC(10-10) on 1 of InGaAs₂(112), with [1-210] along [1-10], in 48.6 Å² and 104 atoms; the film is strained by +0.5% and −2.1% in the plane and +0.5% along its normal", "values": {"electron_barrier_eV": -0.21, "hole_barrier_eV": 0.77, "work_of_separation_J_per_m2": 1.63, "shortest_distance_across_A": 1.97, "interface_dipole_eV": 1.26}, "standard_errors": {"electron_barrier_eV": 0.21, "hole_barrier_eV": 0.21, "interface_dipole_eV": 0.21}, "definitions": {"electron_barrier_eV": "The substrate's conduction edge less the Fermi level.", "hole_barrier_eV": "The Fermi level less the substrate's valence edge.", "work_of_separation_J_per_m2": "The energy to part the interface into two relaxed slabs, with the film still strained.", "shortest_distance_across_A": "The shortest distance between an atom of the substrate and one of the film.", "interface_dipole_eV": "How far joining raises the film's levels against the substrate's, from where a common vacuum level puts them.", "standard_errors": "Rough allowances for tied endings, a field in a slab, charge in r²SCAN's bands or a semimetal's gap on the k-mesh. They aren't statistical, and leave out the method's own error."}, "search": ["the learned potential PET-MAD, with D3's dispersion, relaxed 32 placings, and has a work of separation of 1.28 J/m² for this one", "InGaAs₂ ends, before relaxing and in one cell of its face, in InGaAs₂, InGaAs₂ at 2.2 Å", "WC ends, before relaxing and in one cell of its face, in C, W at 0.8 Å, C at 2.5 Å", "InGaAs₂'s indices are on its ordered cell's axes, and its (112) is the (110) face of its parent zincblende"], "other_endings": [], "bonding": "shortest distance across 1.97 Å (C–As, the film's atom first); contacts within 1.17 times their covalent radii and 0.7 Å of both atoms' shortest: C–As 4.1 per nm² at 1.97–1.98 Å, C–Ga 4.1 per nm² at 2.12–2.22 Å, C–In 2.1 per nm² at 2.24 Å, W–Ga 2.1 per nm² at 2.72 Å", "structure": {"cell_A": [[5.839, 0.0, 0.0], [0.0, 8.321, 0.0], [0.0, 0.0, 48.0]], "symbols": "As In Ga As As In Ga As As In Ga As As In Ga As As In Ga As As In Ga As As In Ga As As In Ga As As In Ga As As In Ga As As In Ga As W C W C W C W C W C W C W C W C W C W C W C W C W C W C W C W C W C W C W C W C W C W C W C W C W C W C W C W C W C W C", "substrate_atoms": 44, "positions_from_the_learned_potential_A": [[4.31, 1.68, 7.12], [5.43, 3.92, 7.86], [5.42, 8.0, 7.93], [4.08, 6.08, 7.28], [1.47, 7.96, 9.46], [2.94, 1.8, 9.4], [2.93, 5.97, 9.47], [1.48, 3.97, 9.63], [4.37, 5.92, 11.51], [5.82, 8.09, 11.63], [5.82, 3.9, 11.63], [4.33, 1.92, 11.66], [1.46, 3.85, 13.6], [2.92, 6.02, 13.69], [2.92, 1.86, 13.69], [1.46, 8.18, 13.77], [4.38, 1.8, 15.68], [5.84, 3.97, 15.77], [-0.0, 8.13, 15.77], [4.38, 6.13, 15.85], [1.46, 8.08, 17.76], [2.92, 1.92, 17.85], [2.92, 6.08, 17.85], [1.46, 4.09, 17.93], [4.38, 6.03, 19.84], [-0.0, 8.19, 19.93], [5.84, 4.03, 19.93], [4.38, 2.04, 20.01], [1.46, 3.98, 21.92], [2.92, 6.15, 22.01], [2.92, 1.98, 22.01], [1.46, 8.31, 22.09], [4.36, 1.91, 24.03], [5.81, 4.07, 24.07], [5.83, 8.26, 24.04], [4.4, 6.26, 24.18], [1.41, 8.16, 26.06], [2.95, 1.92, 26.23], [2.88, 6.19, 26.1], [1.59, 4.14, 26.14], [4.36, 5.91, 28.07], [5.71, 8.22, 28.12], [0.48, 4.36, 28.24], [4.64, 2.41, 28.23], [2.41, 6.87, 40.88], [3.87, 8.26, 40.14], [3.88, 6.87, 38.43], [2.42, 8.26, 37.57], [2.42, 6.87, 35.89], [3.88, 8.25, 35.05], [3.88, 6.87, 33.36], [2.42, 8.25, 32.52], [2.41, 6.88, 30.79], [3.85, 8.26, 30.17], [5.33, 6.87, 40.88], [0.95, 8.26, 40.14], [0.96, 6.87, 38.43], [5.34, 8.26, 37.57], [5.34, 6.87, 35.89], [0.96, 8.25, 35.05], [0.96, 6.87, 33.36], [5.33, 8.25, 32.52], [5.33, 6.88, 30.82], [0.95, 8.25, 30.12], [2.41, 1.32, 40.88], [3.87, 2.71, 40.14], [3.88, 1.32, 38.43], [2.42, 2.71, 37.57], [2.42, 1.32, 35.89], [3.88, 2.71, 35.05], [3.88, 1.32, 33.36], [2.43, 2.71, 32.51], [2.4, 1.31, 30.8], [3.89, 2.69, 30.02], [5.33, 1.32, 40.88], [0.95, 2.71, 40.14], [0.96, 1.32, 38.43], [5.34, 2.71, 37.57], [5.34, 1.32, 35.89], [0.96, 2.71, 35.05], [0.96, 1.32, 33.36], [5.34, 2.7, 32.52], [5.34, 1.32, 30.82], [0.98, 2.73, 30.14], [2.41, 4.1, 40.88], [3.87, 5.48, 40.14], [3.88, 4.1, 38.43], [2.42, 5.48, 37.57], [2.42, 4.1, 35.89], [3.88, 5.48, 35.05], [3.88, 4.1, 33.36], [2.43, 5.48, 32.5], [2.42, 4.09, 30.79], [3.88, 5.51, 29.96], [5.33, 4.1, 40.88], [0.95, 5.48, 40.14], [0.96, 4.1, 38.43], [5.34, 5.48, 37.57], [5.34, 4.1, 35.89], [0.96, 5.48, 35.05], [0.97, 4.1, 33.36], [5.34, 5.48, 32.51], [5.36, 4.09, 30.85], [0.96, 5.45, 30.06]], "relaxed_positions_A": [[4.31, 1.68, 7.12], [5.43, 3.92, 7.86], [5.42, 8.0, 7.93], [4.08, 6.08, 7.28], [1.47, 7.96, 9.46], [2.94, 1.8, 9.4], [2.93, 5.97, 9.47], [1.48, 3.97, 9.63], [4.37, 5.92, 11.51], [5.82, 8.09, 11.63], [5.82, 3.9, 11.63], [4.33, 1.92, 11.66], [1.46, 3.85, 13.6], [2.92, 6.02, 13.69], [2.92, 1.86, 13.69], [1.46, 8.18, 13.77], [4.38, 1.8, 15.68], [5.84, 3.97, 15.77], [0.0, 8.13, 15.77], [4.38, 6.13, 15.85], [1.46, 8.08, 17.76], [2.92, 1.92, 17.85], [2.92, 6.08, 17.85], [1.46, 4.09, 17.93], [4.38, 6.03, 19.84], [0.0, 8.19, 19.93], [5.84, 4.03, 19.93], [4.38, 2.04, 20.01], [1.46, 3.98, 21.92], [2.92, 6.15, 22.01], [2.92, 1.98, 22.01], [1.46, 8.31, 22.09], [4.36, 1.89, 24.02], [5.79, 4.07, 24.08], [5.83, 8.24, 24.04], [4.38, 6.26, 24.18], [1.41, 8.14, 26.04], [2.9, 1.94, 26.2], [2.92, 6.2, 26.17], [1.58, 4.17, 26.14], [4.46, 5.84, 28.1], [5.7, 8.24, 28.12], [0.68, 4.18, 28.36], [4.59, 2.4, 28.17], [2.41, 6.88, 40.81], [3.87, 8.27, 40.08], [3.87, 6.88, 38.37], [2.41, 8.27, 37.51], [2.42, 6.88, 35.82], [3.88, 8.27, 34.98], [3.87, 6.88, 33.31], [2.41, 8.27, 32.47], [2.41, 6.89, 30.76], [3.85, 8.27, 30.17], [5.33, 6.88, 40.81], [0.95, 8.27, 40.08], [0.95, 6.88, 38.37], [5.33, 8.27, 37.51], [5.34, 6.88, 35.82], [0.96, 8.27, 34.98], [0.96, 6.88, 33.3], [5.34, 8.27, 32.49], [5.33, 6.89, 30.8], [0.95, 8.26, 30.08], [2.41, 1.34, 40.81], [3.87, 2.72, 40.08], [3.87, 1.34, 38.37], [2.41, 2.72, 37.51], [2.42, 1.34, 35.82], [3.88, 2.72, 34.98], [3.88, 1.33, 33.31], [2.43, 2.72, 32.45], [2.41, 1.32, 30.77], [3.91, 2.7, 29.99], [5.33, 1.34, 40.81], [0.95, 2.72, 40.08], [0.95, 1.34, 38.37], [5.33, 2.72, 37.51], [5.34, 1.34, 35.82], [0.96, 2.72, 34.98], [0.96, 1.33, 33.31], [5.34, 2.72, 32.47], [5.34, 1.33, 30.8], [0.98, 2.77, 30.05], [2.41, 4.11, 40.81], [3.87, 5.49, 40.08], [3.87, 4.11, 38.37], [2.41, 5.5, 37.51], [2.42, 4.11, 35.82], [3.88, 5.49, 34.98], [3.87, 4.11, 33.3], [2.42, 5.5, 32.44], [2.42, 4.1, 30.77], [3.88, 5.52, 29.96], [5.33, 4.11, 40.81], [0.95, 5.49, 40.08], [0.95, 4.11, 38.37], [5.33, 5.5, 37.51], [5.34, 4.11, 35.82], [0.96, 5.49, 34.98], [0.97, 4.11, 33.3], [5.33, 5.5, 32.47], [5.34, 4.11, 30.82], [0.96, 5.46, 30.02]], "largest_force_eV_per_A": 0.035}, "notes_on_the_results": {"warnings": ["The Fermi level has reached r²SCAN's own conduction band, whose carriers hold it back, so the barriers are less sure. The edges are read just behind the relaxed atoms.", "A negative barrier's size isn't reliable, since the edges were corrected after the charge had settled, and the k-mesh misses the band's extremum. It means that there is little or no barrier, and that the other is about the gap."]}, "run_times": ["structure search with the learned potential PET-MAD and D3 (104 atoms): 159 s on 16 vCPUs (AMD EPYC).", "r²SCAN+rVV10 potentials and edges of a bulk crystal in our DFT code (4 atoms): 6 s on 16 vCPUs (AMD EPYC).", "HSE06 band edges of a bulk crystal in our DFT code (4 atoms): 7 s on 16 vCPUs (AMD EPYC).", "r²SCAN+rVV10 relaxation of a slab in our DFT code, 3 runs (44 to 104 atoms): 39 to 352 s each on 16 vCPUs (AMD EPYC).", "r²SCAN+rVV10 single point of a slab in our DFT code, 3 runs (44 to 104 atoms): 30 to 336 s each on 16 vCPUs (AMD EPYC)."]}